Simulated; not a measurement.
{"material": "Cc Cu₂GeS₃(010) on P4₂/nmc HfO₂(100)", "family": "junctions of semiconductors and insulators", "design": {"substrate": "HfO2 P4_2/nmc", "film": "Cu2GeS3", "fit": 1}, "method": "One abrupt interface between two stoichiometric slabs in vacuum, at 0 K, with the film strained to the substrate. Indices are on the axes of each space group's standard setting. Each crystal was relaxed beforehand in r²SCAN+rVV10 in VASP. The learned potential PET-MAD ranked its faces and endings, and with D3 chose the arrangement, and but for magnetic metals and some other magnets set the film's thinning and inner displacements and each slab's far face, which DFT holds as they are. r²SCAN+rVV10 in our DFT code (PAW, 480 eV, dipole correction) relaxed up to 6 Å on each side of the interface, and the same atoms of each slab alone, for up to three pairs of endings. The values are those of the pair with the highest work of separation less the cost of its two cuts, which is the potential's less what the bare slabs gain in DFT. Band edges are those of the unstrained bulk crystals in HSE06, plus any spin–orbit shift from r²SCAN in VASP, lined up by the atoms' potentials in each slab's middle, and followed to the interface along any field there.", "check_against_measurements": {"summary": "The valence offsets were compared with published measurements on 103 pairs, whatever face was measured, and the conduction offsets on 40, many of them derived from measured gaps. They were 0.91 and 0.93 eV off (root mean square). Half of the valence offsets were within 0.38 eV, but 19 missed by over 1 eV, and the worst by 3.9 eV. Sorted afterwards, those with a face that is said to be made neutral by a partly filled plane, or with a warning of a field, did no better than predicting no change, and those with a gap of over 6 eV were about 1.2 eV off. The work and the dipole are unchecked. About a fifth of the library was added after this comparison: most of its magnets, ordered alloys and semimetals, every crystal of over 24 atoms, and those with Pr, Nd or a noble gas.", "properties": {"valence offset": {"bar": "missed, with a mean error in a change of 0.92 eV, against a bar of 0.35 and 1.76 for predicting no change", "least_change_taken_as_resolved": "0.95 eV"}, "conduction offset": {"bar": "missed, with a mean error in a change of 0.70 eV, against a bar of 0.35 and 1.42 for predicting no change", "least_change_taken_as_resolved": "0.95 eV"}}}, "known_limit": "Our DFT code often warns that a k-mesh, which is shifted off Γ, lacks the crystal's symmetry. For 107 bulk crystals with that warning, the HSE06 gaps were within 0.1 eV of VASP's. Its effect on the slabs is untested.", "warnings": ["Nothing tests how far the two crystals would react in time, or whether this interface could be grown. Other faces, endings or oxygen contents can give very different values."], "substrate": {"formula": "HfO2", "space_group": "P4_2/nmc", "lattice_lengths_A": [3.564, 3.564, 5.152], "face": "(100)", "cells_in_the_ending": 1, "outer_planes_before_relaxing": "HfO₂, HfO₂ at 1.8 Å", "on_the_relaxed_bare_face": "each element's outermost atom lies at a depth of 0.0 Å for O and 0.3 Å for Hf", "hse06_gap_eV": 6.3, "r2scan_rvv10_gap_without_spin_orbit_coupling_eV": 5.16, "spin_orbit_coupling_included": true, "bare_ionisation_energy_eV": 7.18, "bare_electron_affinity_eV": 0.88}, "film": {"formula": "Cu2GeS3", "space_group": "Cc", "lattice_lengths_A": [6.401, 11.17, 6.419], "face": "(010)", "cells_in_the_ending": 1, "outer_planes_before_relaxing": "CuGeS₂, Cu₂S₂ at 1.9 Å", "on_the_relaxed_bare_face": "each element's outermost atom lies at a depth of 0.0 Å for S, 0.9 Å for Ge and 0.9 Å for Cu", "note": "The lattice lengths are the unstrained crystal's, and the bare levels the strained film's.", "hse06_gap_eV": 1.23, "r2scan_rvv10_gap_without_spin_orbit_coupling_eV": 0.46, "spin_orbit_coupling_included": true, "bare_ionisation_energy_eV": 5.79, "bare_electron_affinity_eV": 4.56}, "fit": "1 cell of Cu₂GeS₃(010) on 2 of HfO₂(100), with [100] along [011], in 36.7 Å² and 114 atoms; the film is strained by −1.3% and −4.2% in the plane and +2.0% along its normal", "values": {"valence_offset_eV": 4.04, "conduction_offset_eV": -1.03, "work_of_separation_J_per_m2": 1.25, "shortest_distance_across_A": 1.84, "interface_dipole_eV": 2.65, "alignment": "straddling (type I), with the lower conduction edge in Cu₂GeS₃ and the higher valence edge in Cu₂GeS₃"}, "standard_errors": {}, "definitions": {"valence_offset_eV": "The film's valence edge less the substrate's.", "conduction_offset_eV": "The film's conduction edge less the substrate's.", "work_of_separation_J_per_m2": "The energy to part the interface into two relaxed slabs, with the film still strained.", "shortest_distance_across_A": "The shortest distance between an atom of the substrate and one of the film.", "interface_dipole_eV": "How far joining raises the film's levels against the substrate's, from where a common vacuum level puts them."}, "search": ["the learned potential PET-MAD, with D3's dispersion, relaxed 32 placings, and has a work of separation of 1.43 J/m² for this one", "HfO₂ ends, before relaxing and in one cell of its face, in HfO₂, HfO₂ at 1.8 Å", "Cu₂GeS₃ ends, before relaxing and in one cell of its face, in CuGeS₂, Cu₂S₂ at 1.9 Å"], "other_endings": [], "bonding": "shortest distance across 1.84 Å (Ge–O, the film's atom first); contacts within 1.17 times their covalent radii and 0.7 Å of both atoms' shortest: Ge–O 2.7 per nm² at 1.84 Å, Cu–O 2.7 per nm² at 2.23 Å, S–Hf 5.4 per nm² at 2.63–2.65 Å", "structure": {"cell_A": [[3.564, 5.152, 0.0], [-3.564, 5.152, 0.0], [0.0, 0.0, 56.0]], "symbols": "Hf O O Hf O O Hf O O Hf O O Hf O O Hf O O Hf O O Hf O O Hf O O Hf O O Hf O O Hf O O Hf O O Hf O O Hf O O Hf O O Hf O O Hf O O Hf O O Hf O O Hf O O Hf O O S S Cu Ge S Cu Cu S Ge Cu S S S S Cu Ge S Cu Cu S Ge Cu S S S S Cu Ge S Cu Cu S Ge Cu S S S S Cu Ge S Cu Cu S Ge Cu S S", "substrate_atoms": 66, "positions_from_the_learned_potential_A": [[-0.0, 2.05, 7.69], [-1.78, 6.06, 7.35], [1.78, 3.34, 7.42], [-1.78, 4.68, 8.95], [0.0, 0.69, 9.2], [-0.0, 3.31, 9.25], [0.0, 2.52, 11.18], [-1.78, 6.72, 11.17], [1.78, 4.14, 11.02], [-1.78, 5.15, 12.85], [0.0, 1.04, 12.85], [-0.0, 3.61, 12.85], [0.0, 2.58, 14.64], [-1.78, 6.69, 14.64], [1.78, 4.11, 14.64], [-1.78, 5.15, 16.42], [0.0, 1.04, 16.42], [-0.0, 3.61, 16.42], [0.0, 2.58, 18.2], [-1.78, 6.69, 18.2], [1.78, 4.11, 18.2], [-1.78, 5.15, 19.98], [0.0, 1.04, 19.98], [-0.0, 3.61, 19.98], [-0.01, 2.56, 21.71], [-1.78, 6.67, 21.91], [1.78, 4.08, 21.73], [-1.78, 5.05, 23.71], [-0.07, 0.99, 23.83], [0.04, 3.59, 23.49], [0.05, 2.54, 25.28], [-1.78, 6.43, 25.6], [1.78, 3.78, 25.22], [-0.0, 7.2, 7.69], [1.78, 6.06, 7.35], [-1.78, 3.34, 7.42], [1.78, 4.68, 8.95], [0.0, 5.85, 9.2], [-0.0, 8.47, 9.25], [0.0, 7.67, 11.18], [1.78, 6.72, 11.17], [-1.78, 4.14, 11.02], [1.78, 5.15, 12.85], [-0.0, 6.19, 12.85], [-0.0, 8.77, 12.85], [-0.0, 7.73, 14.64], [1.78, 6.69, 14.64], [-1.78, 4.11, 14.64], [1.78, 5.15, 16.42], [-0.0, 6.19, 16.42], [-0.0, 8.77, 16.42], [-0.0, 7.73, 18.2], [1.78, 6.69, 18.2], [-1.78, 4.11, 18.2], [1.78, 5.15, 19.98], [-0.0, 6.19, 19.98], [-0.0, 8.77, 19.98], [0.02, 7.72, 21.71], [1.78, 6.64, 21.83], [-1.79, 4.11, 21.79], [1.78, 4.97, 23.55], [0.07, 6.14, 23.83], [-0.05, 8.74, 23.49], [-0.06, 7.7, 25.28], [1.78, 6.48, 26.1], [-1.78, 3.61, 25.12], [1.82, 6.49, 48.65], [-1.74, 6.43, 48.54], [0.03, 2.26, 47.73], [0.05, 7.38, 47.83], [-0.01, 9.09, 46.48], [1.79, 5.45, 46.61], [-1.79, 5.38, 46.5], [0.03, 3.99, 46.38], [-0.09, 2.75, 44.58], [0.06, 7.91, 44.54], [1.81, 6.49, 44.56], [-1.78, 6.57, 44.53], [0.01, 4.01, 42.66], [0.01, 9.08, 42.63], [1.83, 5.35, 42.61], [-1.88, 5.31, 42.59], [-1.77, 6.54, 40.78], [0.02, 2.76, 40.78], [0.02, 7.91, 40.71], [1.8, 6.54, 40.71], [1.69, 5.32, 38.89], [-1.74, 5.34, 38.87], [0.01, 3.93, 38.85], [0.01, 9.16, 38.82], [1.79, 6.59, 36.96], [-1.77, 6.5, 36.94], [0.05, 2.77, 36.92], [-0.1, 7.89, 36.9], [0.01, 9.12, 35.08], [1.8, 5.34, 35.08], [-1.76, 5.33, 35.01], [0.01, 3.97, 35.01], [-0.1, 2.74, 33.2], [0.05, 7.92, 33.17], [1.79, 6.51, 33.16], [-1.78, 6.59, 33.13], [0.01, 4.03, 31.29], [0.0, 9.1, 31.28], [1.83, 5.36, 31.21], [-1.89, 5.33, 31.17], [-1.77, 6.58, 29.37], [-0.02, 2.75, 29.42], [0.03, 7.91, 29.38], [1.78, 6.53, 29.32], [1.79, 5.3, 27.46], [-1.78, 5.44, 27.43], [-0.02, 3.99, 27.54], [0.03, 9.15, 27.51]], "relaxed_positions_A": [[-0.0, 2.05, 7.69], [-1.78, 6.06, 7.35], [1.78, 3.34, 7.42], [-1.78, 4.68, 8.95], [0.0, 0.69, 9.2], [-0.0, 3.31, 9.25], [0.0, 2.52, 11.18], [-1.78, 6.72, 11.17], [1.78, 4.14, 11.02], [-1.78, 5.15, 12.85], [0.0, 1.04, 12.85], [0.0, 3.61, 12.85], [0.0, 2.58, 14.64], [-1.78, 6.69, 14.64], [1.78, 4.11, 14.64], [-1.78, 5.15, 16.42], [0.0, 1.04, 16.42], [0.0, 3.61, 16.42], [0.0, 2.58, 18.2], [-1.78, 6.69, 18.2], [1.78, 4.11, 18.2], [-1.78, 5.15, 19.98], [0.0, 1.04, 19.98], [0.0, 3.61, 19.98], [-0.01, 2.57, 21.74], [-1.78, 6.7, 21.83], [1.78, 4.12, 21.74], [-1.78, 5.04, 23.73], [-0.07, 1.02, 23.73], [0.05, 3.61, 23.49], [0.06, 2.52, 25.27], [-1.78, 6.37, 25.52], [1.78, 3.72, 25.2], [-0.0, 7.2, 7.69], [1.78, 6.06, 7.35], [-1.78, 3.34, 7.42], [1.78, 4.68, 8.95], [0.0, 5.85, 9.2], [-0.0, 8.47, 9.25], [0.0, 7.67, 11.18], [1.78, 6.72, 11.17], [-1.78, 4.14, 11.02], [1.78, 5.15, 12.85], [0.0, 6.19, 12.85], [0.0, 8.77, 12.85], [0.0, 7.73, 14.64], [1.78, 6.69, 14.64], [-1.78, 4.11, 14.64], [1.78, 5.15, 16.42], [0.0, 6.19, 16.42], [0.0, 8.77, 16.42], [0.0, 7.73, 18.2], [1.78, 6.69, 18.2], [-1.78, 4.11, 18.2], [1.78, 5.15, 19.98], [0.0, 6.19, 19.98], [0.0, 8.77, 19.98], [0.01, 7.72, 21.74], [1.78, 6.68, 21.76], [-1.78, 4.14, 21.79], [1.78, 4.98, 23.59], [0.07, 6.17, 23.72], [-0.05, 8.77, 23.5], [-0.06, 7.67, 25.27], [1.77, 6.39, 25.99], [-1.78, 3.55, 25.07], [1.81, 6.51, 48.65], [-1.75, 6.45, 48.54], [0.02, 2.28, 47.73], [0.04, 7.4, 47.83], [-0.02, 9.11, 46.48], [1.78, 5.47, 46.6], [-1.8, 5.39, 46.5], [0.02, 4.01, 46.37], [-0.1, 2.76, 44.57], [0.05, 7.93, 44.54], [1.8, 6.5, 44.56], [-1.79, 6.59, 44.53], [-0.0, 4.03, 42.65], [0.0, 9.1, 42.63], [1.82, 5.36, 42.61], [-1.89, 5.33, 42.59], [-1.78, 6.56, 40.77], [0.01, 2.78, 40.77], [0.01, 7.93, 40.7], [1.79, 6.56, 40.7], [1.68, 5.33, 38.89], [-1.74, 5.36, 38.86], [0.0, 3.95, 38.85], [-0.0, 9.18, 38.82], [1.78, 6.61, 36.96], [-1.78, 6.52, 36.93], [0.04, 2.79, 36.92], [-0.11, 7.91, 36.89], [0.0, 9.14, 35.08], [1.79, 5.35, 35.08], [-1.77, 5.35, 35.01], [0.01, 3.99, 35.01], [-0.1, 2.76, 33.19], [0.04, 7.94, 33.17], [1.79, 6.52, 33.15], [-1.78, 6.6, 33.12], [-0.0, 4.04, 31.27], [-0.01, 9.1, 31.26], [1.82, 5.37, 31.21], [-1.9, 5.34, 31.19], [-1.76, 6.61, 29.38], [-0.03, 2.76, 29.44], [0.05, 7.93, 29.37], [1.78, 6.51, 29.27], [1.78, 5.27, 27.44], [-1.77, 5.38, 27.52], [-0.02, 3.94, 27.51], [0.03, 9.12, 27.47]], "largest_force_eV_per_A": 0.021}, "run_times": ["structure search with the learned potential PET-MAD and D3 (114 atoms): 305 s on 16 vCPUs (AMD EPYC).", "r²SCAN+rVV10 potentials and edges of a bulk crystal in our DFT code, 2 runs (6 to 12 atoms): 4 to 20 s each on 16 vCPUs (AMD EPYC).", "HSE06 band edges of a bulk crystal in our DFT code, 2 runs (6 to 12 atoms): 7 to 51 s each on 16 vCPUs (AMD EPYC).", "r²SCAN+rVV10 relaxation of a slab in our DFT code, 3 runs (48 to 114 atoms): 118 to 821 s each on 16 vCPUs (AMD EPYC, Intel Xeon).", "r²SCAN+rVV10 single point of a slab in our DFT code, 3 runs (48 to 114 atoms): 25 to 191 s each on 16 vCPUs (AMD EPYC)."]}